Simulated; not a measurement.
{"property": "how strain changes a point defect's energies", "host": "diamond", "formula": "C", "defect": "Al on a site of C paired with Sn on a site of C", "symbol": "Al_C–Sn_C", "method": "Plane-wave PAW DFT, in a supercell of 256 sites with one k-point away from Γ, Gaussian smearing of 0.01 eV and no symmetry, at 0 K and without vibrations, dispersion or spin–orbit coupling. Each charge starts from its own lowest site, structure and spin, which a search of many sites, rebonded shapes and random moves had found in r²SCAN and HSE06, without strain and with an older build. Other low shapes or spins were tried again here, and any that came lower was taken. HSE06 relaxed the atoms to 0.005 eV/Å without strain, and to 0.01 at each strain of the series. DD-r²SCAN and r²SCAN each moved the atoms again, without strain. Each method has its own lattice and elastic constants, and its cutoff's middle is 390 eV in HSE06, 450 eV in DD-r²SCAN and 450 eV in r²SCAN. DD-r²SCAN is a dielectric-dependent global hybrid on r²SCAN, whose 17.3% of exact exchange is the inverse of r²SCAN's optical permittivity. G₀W₀ gives only the slope of the host's gap, on r²SCAN's orbitals and lattice and among 6×6×6 k-points. Each relaxed cell was searched for lower electronic states, with an open shell's net spin held. A strained one starts from the unstrained structure and magnetic order, so another form may come lower under strain. Dipoles come from the stress less the perfect supercell's, averaged over the defect's own symmetry. Charged formation energies have Kumagai and Oba's correction, with r²SCAN's static permittivity and its slope in the strain. Their dipoles take the band edge's own slope, in place of the program's estimated offset.", "known_error": "Against measurements, and as a share of their mean size, HSE06 missed the volumes of 12 dopants in Si, Ge, GaAs and diamond by 20% on average, the pressure shifts of 16 levels in Si, Ge, GaAs and InP by 19%, and the traceless dipoles of 6 defects in Si and diamond by 26%, with every clear sign right. Most of those levels' shifts are largely the band's own. No other host was checked, and so no oxide or nitride.", "definitions": "Strain and stress are positive in tension. The conventional cell's a lies along x and its b in the plane of x and y, and tensors are listed as xx, yy, zz, yz, xz and xy. The elastic dipole is minus the formation energy's slope in the strain, with the atoms' chemical potentials fixed. The relaxation volume is that energy's slope in the pressure, where 1 Å³ is 6.24 meV/GPa. It's the crystal's change of volume at a fixed number of sites. An atom's listed neighbours are only its nearest, and may leave out bonds that are over about a tenth longer. A charged defect's values depend on where its electrons go, and have the Fermi level tied to the valence band's top unless they name the conduction band. Where a strain splits either edge, dipoles and slopes take its mean, while the series takes the highest valence state and the lowest conduction one. Under biaxial strain the crystal is a film on the named plane with a free face, and under uniaxial stress a bar along the named direction with free sides, both by linear elasticity. Slopes are for the printed orientation under each equivalent plane or direction. The series takes at each sign the one that lowers the energy most, as if the defect could turn. Each charge is oriented and turned by itself, so the difference of two charges' printed slopes needn't be a level's.", "notes": ["At the charge -1: In the search this pair lay above its separated parts at every Fermi level, so it isn't bound, and would last only while they can't move."], "host_crystal": {"space_group": "Fd-3m", "a_b_c_Å": {"HSE06": [3.545, 3.545, 3.545], "DD-r²SCAN": [3.546, 3.546, 3.546], "r²SCAN": [3.56, 3.56, 3.56]}, "volume_per_atom_Å3": {"HSE06": 5.57, "DD-r²SCAN": 5.57, "r²SCAN": 5.64}, "bulk_modulus_GPa": {"HSE06": 471, "DD-r²SCAN": 471, "r²SCAN": 451}, "elastic_constants_in_HSE06_GPa": {"C11": 1138, "C12": 137, "C44": 609}, "band_gap_eV": {"HSE06": 5.33, "DD-r²SCAN": 5.62, "r²SCAN": 4.36}, "gap_under_pressure_meV_per_GPa": {"HSE06": 5.3, "DD-r²SCAN": 5.4, "r²SCAN": 5.1, "G₀W₀": 6.2}, "dipole_to_add_per_unit_charge_for_the_conduction_band_in_HSE06_eV": [2.5, 2.5, 2.5, 0.0, 0.0, 0.0]}, "states": [{"charge": 1, "net_spin_μB": 0, "structure_in_HSE06": {"point_group_within_0.04_Å": "3m", "in_words": "One Sn has 3 C at 1.94 Å and 1 Al at 2.29 Å, and lies 0.36 Å from a site of C, which in the perfect crystal has 4 neighbours at a mean 1.53 Å. One Al lies between the sites, with 6 C at 1.79 to 1.85 Å, 3 C at 2.10 Å and 1 Sn at 2.29 Å. A site of C, which in the perfect crystal has 4 neighbours at a mean 1.53 Å, is empty, with 1 Sn at 1.18 Å and 3 C at 1.75 Å from its middle.", "nearest_atoms_Å": ["Sn 0.67 0.67 0.67", "Al -0.65 -0.65 -0.65", "C 1.08 -0.98 -0.98", "C -0.98 1.08 -0.98", "C -0.98 -0.98 1.08", "C 0.06 -1.86 -1.86", "C -1.86 0.06 -1.86", "C -1.86 -1.86 0.06", "C -0.20 1.89 1.89", "C 1.89 1.89 -0.20", "C 1.89 -0.20 1.89", "C -2.73 -0.89 -0.89", "C -0.89 -0.89 -2.73", "C -0.89 -2.73 -0.89"]}, "Bader_charges_and_volumes_in_HSE06": "Sn +1.80 e and 9.8 Å³; Al +2.48 e and 2.6 Å³", "elastic_dipole_eV": {"HSE06": [64.7, 64.7, 64.7, -14.6, -14.6, -14.6], "DD-r²SCAN": [65.2, 65.2, 65.2, -14.7, -14.7, -14.7], "r²SCAN": [63.9, 63.9, 63.9, -14.3, -14.3, -14.3]}, "relaxation_volume_Å3": {"HSE06": 22.0, "DD-r²SCAN": 22.2, "r²SCAN": 22.7}, "relaxation_volume_with_the_Fermi_level_at_the_conduction_band_Å3": {"HSE06": 22.9, "DD-r²SCAN": 23.0, "r²SCAN": 23.5}, "slopes_of_the_formation_energy": {"meV_per_%_of_biaxial_strain": {"(0 0 1), (0 1 0), (1 0 0)": {"HSE06": -1139, "DD-r²SCAN": -1159, "r²SCAN": -1140}}, "meV_per_%_of_strain_under_uniaxial_stress": {"[1 1 0], [0 1 1], [1 0 1]": {"HSE06": -416, "DD-r²SCAN": -425, "r²SCAN": -418}, "[1 -1 0], [1 0 -1], [0 1 -1]": {"HSE06": -711, "DD-r²SCAN": -722, "r²SCAN": -707}}}}, {"charge": 0, "net_spin_μB": 1, "structure_in_HSE06": {"point_group_within_0.04_Å": "m", "in_words": "One Sn has 3 C at 1.94 Å, 1 C at 2.12 Å and 1 Al at 2.31 Å, and lies 0.32 Å from a site of C, which in the perfect crystal has 4 neighbours at a mean 1.53 Å. One Al lies between the sites, with 6 C at 1.76 to 1.93 Å, 2 C at 2.10 Å and 1 Sn at 2.31 Å. A site of C, which in the perfect crystal has 4 neighbours at a mean 1.53 Å, is empty, with 1 Sn at 1.22 Å and 3 C at 1.67 to 1.73 Å from its middle. The host's other largest moves are C by 0.43 Å. The largest moments, in μB, are 0.29 on C and 0.27 on C.", "nearest_atoms_Å": ["Sn -0.69 0.65 -0.69", "Al 0.70 -0.57 0.70", "C 0.76 1.19 0.76", "C 0.97 -1.05 -1.05", "C -1.05 -1.05 0.97", "C 1.95 -0.23 1.95", "C 1.83 -1.94 -0.05", "C -0.05 -1.94 1.83", "C 0.18 1.86 -1.94", "C -1.90 -0.27 -1.90", "C -1.94 1.86 0.18", "C 2.74 -1.02 0.91", "C 0.91 -1.02 2.74"]}, "Bader_charges_and_volumes_in_HSE06": "Sn +1.80 e and 9.6 Å³; Al +2.47 e and 2.7 Å³", "elastic_dipole_eV": {"HSE06": [65.2, 78.3, 65.2, 1.0, -10.8, 1.0], "DD-r²SCAN": [65.6, 78.7, 65.6, 1.1, -10.6, 1.1], "r²SCAN": [64.1, 77.1, 64.1, 0.9, -10.2, 0.9]}, "relaxation_volume_Å3": {"HSE06": 23.7, "DD-r²SCAN": 23.8, "r²SCAN": 24.3}, "slopes_of_the_formation_energy": {"meV_per_%_of_biaxial_strain": {"(0 0 1), (1 0 0)": {"HSE06": -1278, "DD-r²SCAN": -1298, "r²SCAN": -1274}, "(0 1 0)": {"HSE06": -1115, "DD-r²SCAN": -1138, "r²SCAN": -1116}}, "meV_per_%_of_strain_under_uniaxial_stress": {"[1 1 0], [0 1 1]": {"HSE06": -642, "DD-r²SCAN": -653, "r²SCAN": -638}, "[1 -1 0], [0 1 -1]": {"HSE06": -623, "DD-r²SCAN": -632, "r²SCAN": -619}, "[1 0 -1]": {"HSE06": -661, "DD-r²SCAN": -670, "r²SCAN": -655}, "[1 0 1]": {"HSE06": -443, "DD-r²SCAN": -456, "r²SCAN": -447}}}}, {"charge": -1, "net_spin_μB": 0, "structure_in_HSE06": {"point_group_within_0.04_Å": "m", "in_words": "One Sn has 4 C at 1.95 to 2.03 Å and 1 Al at 2.33 Å, and lies 0.31 Å from a site of C, which in the perfect crystal has 4 neighbours at a mean 1.53 Å. One Al lies between the sites, with 8 C at 1.72 to 2.10 Å and 1 Sn at 2.33 Å. A site of C, which in the perfect crystal has 4 neighbours at a mean 1.53 Å, is empty, with 1 Sn at 1.24 Å and 3 C at 1.65 to 1.71 Å from its middle. The host's other largest moves are C by 0.53 Å, C by 0.39 Å, C by 0.32 Å and C by 0.32 Å.", "nearest_atoms_Å": ["Sn -0.71 0.64 -0.71", "Al 0.72 -0.52 0.72", "C 0.67 1.20 0.67", "C 0.96 -1.09 -1.03", "C -1.03 -1.09 0.96", "C 1.98 -0.35 1.98", "C 0.16 1.83 -1.97", "C -1.97 1.83 0.16", "C -1.91 -0.31 -1.91", "C 1.81 -1.98 -0.06", "C -0.06 -1.98 1.81", "C 2.74 -1.09 0.92", "C 0.92 -1.09 2.74"]}, "Bader_charges_and_volumes_in_HSE06": "Sn +1.78 e and 9.6 Å³; Al +2.47 e and 2.7 Å³", "elastic_dipole_eV": {"HSE06": [66.1, 84.3, 66.1, -7.3, -9.2, -7.3], "DD-r²SCAN": [66.5, 84.8, 66.5, -7.2, -9.0, -7.2], "r²SCAN": [64.9, 82.9, 64.9, -6.8, -8.7, -6.8]}, "relaxation_volume_Å3": {"HSE06": 24.6, "DD-r²SCAN": 24.7, "r²SCAN": 25.2}, "relaxation_volume_with_the_Fermi_level_at_the_conduction_band_Å3": {"HSE06": 23.7, "DD-r²SCAN": 23.8, "r²SCAN": 24.4}, "slopes_of_the_formation_energy": {"meV_per_%_of_biaxial_strain": {"(0 0 1), (1 0 0)": {"HSE06": -1345, "DD-r²SCAN": -1366, "r²SCAN": -1338}, "(0 1 0)": {"HSE06": -1119, "DD-r²SCAN": -1142, "r²SCAN": -1120}}, "meV_per_%_of_strain_under_uniaxial_stress": {"[1 1 0], [0 1 1]": {"HSE06": -593, "DD-r²SCAN": -604, "r²SCAN": -591}, "[1 -1 0], [0 1 -1]": {"HSE06": -739, "DD-r²SCAN": -749, "r²SCAN": -729}, "[1 0 -1]": {"HSE06": -647, "DD-r²SCAN": -656, "r²SCAN": -641}, "[1 0 1]": {"HSE06": -461, "DD-r²SCAN": -475, "r²SCAN": -464}}}}], "levels": [{"transition": "(+1/0)", "above_the_valence_band_eV": {"HSE06": 3.32, "DD-r²SCAN": 3.35, "r²SCAN": 2.64}, "growth_of_its_distance_from_the_valence_band_meV_per_GPa": {"HSE06": 10, "DD-r²SCAN": 10, "r²SCAN": 10}, "growth_of_its_distance_from_the_conduction_band_meV_per_GPa": {"HSE06": -5, "DD-r²SCAN": -5, "r²SCAN": -5}}, {"transition": "(0/-1)", "above_the_valence_band_eV": {"HSE06": 3.57, "DD-r²SCAN": 3.78, "r²SCAN": 3.1}, "growth_of_its_distance_from_the_valence_band_meV_per_GPa": {"HSE06": 6, "DD-r²SCAN": 6, "r²SCAN": 5}, "growth_of_its_distance_from_the_conduction_band_meV_per_GPa": {"HSE06": 0, "DD-r²SCAN": 0, "r²SCAN": 0}}], "agreement_of_the_methods": "Each of the defect's volumes and slopes has 3 methods. Of the 23 that aren't close to zero, they agree on every sign, and their range is a median 2% of the largest size. They agree on the order of the charges' volumes.", "series_in_HSE06": {"hydrostatic_pressure": {"volume_change_%": [-1.5, 0.0, 1.5], "pressure_GPa": [7.27, 0.0, -6.85], "band_gap_eV": [5.365, 5.327, 5.29], "charge_+1": {"change_in_formation_energy_meV": [982, 0, -959], "the_same_at_the_conduction_band_meV": [1020, 0, -996], "mean_distance_from_Sn_to_its_3_nearest_C_Å": [1.934, 1.941, 1.948], "mean_distance_from_Al_to_its_6_nearest_C_Å": [1.813, 1.823, 1.832]}, "charge_0": {"change_in_formation_energy_meV": [1055, 0, -1032], "mean_distance_from_Sn_to_its_4_nearest_C_Å": [1.979, 1.987, 1.994], "mean_distance_from_Al_to_its_6_nearest_C_Å": [1.838, 1.848, 1.858]}, "charge_-1": {"change_in_formation_energy_meV": [1095, 0, -1073], "mean_distance_from_Sn_to_its_4_nearest_C_Å": [1.959, 1.966, 1.973], "mean_distance_from_Al_to_its_4_nearest_C_Å": [1.8, 1.807, 1.815]}, "(+1/0)_above_the_valence_band_eV": [3.395, 3.321, 3.248], "(0/-1)_above_the_valence_band_eV": [3.613, 3.573, 3.533]}, "biaxial_strain_on_(0 0 1)_unless_another_is_named": {"strain_%": [-2.0, -1.0, 0.0, 1.0, 2.0], "stress_GPa": [-26.75, -12.89, 0.0, 11.97, 23.08], "volume_change_per_unit_strain": 1.76, "band_gap_eV": [5.068, 5.2, 5.327, 4.951, 4.59], "rise_of_the_valence_top_beyond_its_mean_slope_meV": [146, 69, 0, 130, 254], "what_spin–orbit_coupling_would_add_to_that_rise_meV": [0, 0, 0, -5, -5], "charge_+1": {"change_in_formation_energy_meV": [2450, 1214, 0, -1001, -1995], "the_same_at_the_conduction_band_meV": [2191, 1087, 0, -1377, -2732], "mean_distance_from_Sn_to_its_3_nearest_C_Å": [1.924, 1.933, 1.941, 1.949, 1.957], "mean_distance_from_Al_to_its_6_nearest_C_Å": [1.801, 1.812, 1.823, 1.834, 1.845]}, "charge_0": {"plane": ["(0 1 0)", "(0 1 0)", null, "(0 0 1)", "(0 0 1)"], "change_in_formation_energy_meV": [2268, 1124, 0, -1273, -2536], "mean_distance_from_Sn_to_its_4_nearest_C_Å": [1.964, 1.975, 1.987, 1.994, 2.002], "mean_distance_from_Al_to_its_6_nearest_C_Å": [1.829, 1.838, 1.848, 1.861, 1.874]}, "charge_-1": {"plane": ["(0 1 0)", "(0 1 0)", null, "(0 0 1)", "(0 0 1)"], "change_in_formation_energy_meV": [2127, 1059, 0, -1472, -2933], "mean_distance_from_Sn_to_its_4_nearest_C_Å": [1.946, 1.956, 1.966, 1.974, 1.981], "mean_distance_from_Al_to_its_4_nearest_C_Å": [1.785, 1.796, 1.807, 1.815, 1.823]}, "(+1/0)_above_the_valence_band_eV": [3.139, 3.231, 3.321, 3.05, 2.781], "(0/-1)_above_the_valence_band_eV": [3.432, 3.507, 3.573, 3.373, 3.176]}, "uniaxial_stress_along_[1 1 0]_unless_another_is_named": {"strain_%": [-1.0, 0.0, 1.0], "stress_GPa": [-12.67, 0.0, 11.93], "volume_change_per_unit_strain": 0.87, "band_gap_eV": [5.246, 5.327, 5.129], "rise_of_the_valence_top_beyond_its_mean_slope_meV": [52, 0, 63], "what_spin–orbit_coupling_would_add_to_that_rise_meV": [-4, 0, -4], "charge_+1": {"direction": ["[1 1 0]", null, "[1 -1 0]"], "change_in_formation_energy_meV": [463, 0, -646], "the_same_at_the_conduction_band_meV": [382, 0, -844], "mean_distance_from_Sn_to_its_3_nearest_C_Å": [1.936, 1.941, 1.944], "mean_distance_from_Al_to_its_6_nearest_C_Å": [1.819, 1.823, 1.829]}, "charge_0": {"direction": ["[1 0 1]", null, "[1 0 -1]"], "change_in_formation_energy_meV": [442, 0, -661], "mean_distance_from_Sn_to_its_4_nearest_C_Å": [1.978, 1.987, 1.989], "mean_distance_from_Al_to_its_6_nearest_C_Å": [1.844, 1.848, 1.854]}, "charge_-1": {"direction": ["[1 0 1]", null, "[1 -1 0]"], "change_in_formation_energy_meV": [408, 0, -814], "mean_distance_from_Sn_to_its_4_nearest_C_Å": [1.958, 1.966, 1.967], "mean_distance_from_Al_to_its_4_nearest_C_Å": [1.801, 1.807, 1.808]}, "(+1/0)_above_the_valence_band_eV": [3.301, 3.321, 3.307], "(0/-1)_above_the_valence_band_eV": [3.539, 3.573, 3.42]}}, "run_times": ["HSE06 relaxation and search for lower states of the perfect supercell, in the DFT code (256 atoms): 571 s on 8 vCPUs (AMD EPYC).", "HSE06 relaxation and search for lower states, in the DFT code, 3 runs (256 atoms): 24 to 35 s each on one H100.", "HSE06 relaxations and searches for lower states under strain of the perfect supercell, in the DFT code, 3 runs (256 atoms): 35 to 52 s each on one H200.", "HSE06 relaxations and searches for lower states under strain of the perfect supercell, in the DFT code, 4 runs (256 atoms): 32 to 60 s each on one H100.", "HSE06 relaxations and searches for lower states under strain, in the DFT code, 3 runs (256 atoms): 131 to 149 s each on one H100.", "r²SCAN relaxation and search for lower states of the perfect supercell, in the DFT code (256 atoms): 114 s on 8 vCPUs (AMD EPYC).", "r²SCAN relaxation, in the DFT code, 2 runs (256 atoms): 50 to 73 s each on 8 vCPUs (AMD EPYC 9755).", "DD-r²SCAN relaxation and search for lower states of the perfect supercell, in the DFT code (256 atoms): 37 s on one H200.", "DD-r²SCAN relaxation and search for lower states, in the DFT code, 3 runs (256 atoms): 32 to 35 s each on one H100.", "r²SCAN relaxation and search for lower states, in the DFT code, 3 runs (256 atoms): 109 to 223 s each on 8 vCPUs (AMD EPYC 9755)."]}